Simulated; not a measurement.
{"formula": "Ba2Bi2O7", "space_group": "Imma", "property": "pair of antisites", "of": {"defect": "Ba and Bi on each other's sites", "charge": 0}, "method": {"name": "r²SCAN supercell, relaxed in a fixed cell", "program": "dft", "known_error": "It wasn't checked against measurement; in our tests larger cells changed it by up to 0.52 eV, and may change it by more where the two atoms aren't neighbours or leave their sites."}, "notes": ["Only the neutral defect was calculated, though in a crystal with a gap a charged one may cost less.", "An element's sites are numbered in the order in which the structure lists them.", "The values leave out spin–orbit coupling."], "values": {"energy_to_exchange_two_nearby_atoms_eV": null}, "structure": {"cell": {"a": 8.011, "b": 11.038, "c": 8.175}, "sites": [["Ba", "4a", 0, 0, 0], ["Ba", "4c", 0.25, 0.25, 0.25], ["Bi", "4b", 0, 0, 0.5], ["Bi", "4d", 0.25, 0.25, 0.75], ["O", "4e", 0, 0.25, 0.8512], ["O", "8h", 0, 0.0915, 0.2851], ["O", "16j", 0.204, 0.1192, 0.5673]], "relaxed_in": "r²SCAN", "starting_structure": "a guess, made by putting other elements into another crystal's structure, and relaxing or resizing it with learned potentials"}, "ground_state": {"method": "r²SCAN", "program": "dft", "energy_above_hull_meV_per_atom": 0, "magnetic_order": "none"}, "notes_on_the_results": {"notes": ["Its energy isn't settled. Of the 38 atoms over 5.0 Å away, it moves 2 by more than the 0.5 Å that is allowed. The largest such move is O's 0.79 Å, so the supercell may be too small for it, or the crystal unstable. In a supercell of 88 atoms that repeats every 11.4 Å, the calculation gave 3.69 eV for the exchange of Ba2–Bi1 (3.98 Å). That is after 0.05 eV was taken off, by an estimate, for electrons or holes that crowd the bands. The cell's net moment changed by 0.14 μB. A lone swap's energy in this crystal may be very different, so nothing here counts as a value. A learned potential (PET-OMat) gave DFT its first guess.", "The remaining notes are on the crystal's structure and ground state.", "At its size, the gap in r²SCAN is typically 20 to 40% too narrow, by our tests, and can be under half the real one."]}, "run_times": {"this_property": ["The learned potential PET-OMat, relaxations of a supercell with an antisite pair (88 atoms, 5 defect positions): 2.7 min on 16 vCPUs (AMD EPYC).", "r²SCAN relaxation in a fixed cell, 9 runs (88 atoms, 9 k-points): from 64 s (5 steps) to 5.2 min (spin-polarised, 15 steps) on 16 vCPUs (AMD EPYC), summing to 18 min.", "r²SCAN single point, 13 runs: from 21 s (22 atoms, 128 k-points) to 5.3 min (88 atoms, 32 k-points, spin-polarised) on 16 vCPUs (AMD EPYC), summing to 22 min.", "r²SCAN single point (22 atoms, 36 k-points): 15 s on 4 vCPUs (AMD EPYC).", "Together these used 11 vCPU-hours.", "Its runs, timed or not, include those on the perfect crystal."]}}